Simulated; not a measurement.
{"material": "P6₃/mmc La(0001) on Fd-3m Si(111)", "family": "metals on semiconductors and insulators", "design": {"substrate": "Si", "film": "La", "fit": 1}, "method": "One abrupt interface between two stoichiometric slabs in vacuum, at 0 K, with the film strained to the substrate. Indices are on the axes of each space group's standard setting. Each crystal was relaxed beforehand in r²SCAN+rVV10 in VASP. The learned potential PET-MAD ranked its faces and endings, and with D3 chose the arrangement, and but for magnetic metals and some other magnets set the film's thinning and inner displacements and each slab's far face, which DFT holds as they are. r²SCAN+rVV10 in our DFT code (PAW, 480 eV, dipole correction) relaxed up to 6 Å on each side of the interface, and the same atoms of each slab alone, for up to three pairs of endings. The values are those of the pair with the highest work of separation less the cost of its two cuts, which is the potential's less what the bare slabs gain in DFT. Band edges are those of the unstrained bulk crystals in HSE06, plus any spin–orbit shift from r²SCAN in VASP, lined up by the atoms' potentials in each slab's middle, and followed to the interface along any field there.", "check_against_measurements": {"summary": "The barriers were compared with published measurements on 249 pairs, whatever face was measured and with a pair's two barriers related by its measured gap, and were 0.45 eV off for electrons and 0.53 for holes (root mean square), with the largest misses on wide gaps. Their differences between two substrates under one metal beat predicting none, though for electrons only narrowly without the gaps of over 5 eV, but those between two metals on one substrate didn't: they were 0.44 eV off against 0.38, though 70% of those measured at 0.2 eV or more had the right sign. The works were compared with those of 62 pairs, mostly from liquid drops on ceramics or glass and then raised by 28% (the median by which the solid metals' calculated surface energies exceed their liquids' measured surface tensions), and were 0.76 J/m² too high on average, most of all on nitrides, SiC and diamond, and their differences were worse than predicting none (1.04 against 0.54 J/m²). The dipole is unchecked. Where two metals' barriers were calculated to differ by 0.65 eV or more, the measured difference was typically a third of that, so a ranking of metals is the calculation's, and may not hold in real contacts. The 25 electron barriers that were calculated at 0.6 eV or less, with 1.5 eV or more for holes, were 0.5 eV too low on average. About a fifth of the library was added after this comparison: most of its magnets, ordered alloys and semimetals, every crystal of over 24 atoms, and those with Pr, Nd or a noble gas. Eleven electron barriers with those metals, seven of them Cr's, were then 0.77 eV off, or 0.43 without Cr on BN, which was 2.2 eV too low. Three more were stopped unfinished.", "properties": {"electron barrier": {"bar": "missed, with an error in a change of substrate of 0.63 eV, against a bar of 0.40 and 1.31 for predicting no change", "least_change_taken_as_resolved": "0.65 eV"}, "hole barrier": {"bar": "missed, with an error in a change of substrate of 0.80 eV, against a bar of 0.40 and 1.71 for predicting no change", "least_change_taken_as_resolved": "0.8 eV"}}, "failed": {"a barrier's change between two metals on one substrate": "an error of 0.44 eV, against a bar of 0.40 and 0.38 for predicting no change", "work of separation": "an error in a change of 1.04 J/m², against a bar of 0.45 and 0.54 for predicting no change"}}, "warnings": ["Nothing tests how far the two crystals would react in time, or whether this interface could be grown. Other faces, endings or oxygen contents can give very different values."], "caution": "Some of these results are doubtful; see the notes after them.", "substrate": {"formula": "Si", "space_group": "Fd-3m", "lattice_lengths_A": [5.431, 5.431, 5.431], "face": "(111)", "cells_in_the_ending": 1, "outer_planes_before_relaxing": "Si, Si at 0.8 Å", "hse06_gap_eV": 1.12, "r2scan_rvv10_gap_without_spin_orbit_coupling_eV": 0.72, "spin_orbit_coupling_included": false}, "film": {"formula": "La", "space_group": "P6_3/mmc", "lattice_lengths_A": [3.75, 3.75, 11.956], "face": "(0001)", "cells_in_the_ending": 1, "outer_planes_before_relaxing": "La, La at 3.0 Å", "note": "The lattice lengths are the unstrained crystal's, and the bare levels the strained film's.", "bare_work_function_eV": 3.34}, "fit": "1 cell of La(0001) on 1 of Si(111), with [1-210] along [10-1], in 12.8 Å² and 21 atoms; the film is strained by +2.4% and +2.4% in the plane and −2.2% along its normal", "values": {"electron_barrier_eV": 0.39, "hole_barrier_eV": 0.73, "shortest_distance_across_A": 3.15}, "standard_errors": {}, "definitions": {"electron_barrier_eV": "The substrate's conduction edge less the Fermi level.", "hole_barrier_eV": "The Fermi level less the substrate's valence edge.", "shortest_distance_across_A": "The shortest distance between an atom of the substrate and one of the film."}, "search": ["the learned potential PET-MAD, with D3's dispersion, relaxed 32 placings, and has a work of separation of 3.18 J/m² for this one", "Si ends, before relaxing and in one cell of its face, in Si, Si at 0.8 Å", "La ends, before relaxing and in one cell of its face, in La, La at 3.0 Å", "the far face of Si, away from the interface, is capped with hydrogen, which the count of atoms includes"], "bonding": "shortest distance across 3.15 Å (La–Si, the film's atom first); contacts within 1.17 times their covalent radii and 0.7 Å of both atoms' shortest: La–Si 31.3 per nm² at 3.15–3.18 Å", "structure": {"cell_A": [[3.84, 0.0, 0.0], [-1.92, 3.326, 0.0], [0.0, 0.0, 50.4]], "symbols": "Si Si Si Si Si Si Si Si Si Si Si Si Si Si Si Si H La La La La", "substrate_atoms": 17, "positions_from_the_learned_potential_A": [[0.01, 0.0, 9.12], [1.93, 1.11, 9.88], [1.93, 1.11, 12.23], [0.01, 2.22, 13.01], [-0.0, 2.22, 15.36], [0.0, 0.0, 16.14], [0.0, 0.0, 18.49], [1.92, 1.11, 19.27], [1.92, 1.11, 21.63], [0.0, 2.22, 22.41], [0.0, 2.22, 24.76], [0.0, 0.0, 25.55], [1.91, 3.32, 27.89], [1.9, 1.1, 28.67], [1.91, 1.11, 31.01], [-0.01, 2.22, 31.88], [0.01, 0.01, 7.63], [-0.36, 1.68, 42.77], [1.57, 0.58, 40.05], [1.6, 2.92, 37.02], [1.89, 1.08, 34.18]], "relaxed_positions_A": [[0.01, 0.0, 9.12], [1.93, 1.11, 9.88], [1.93, 1.11, 12.23], [0.01, 2.22, 13.01], [0.0, 2.22, 15.36], [0.0, 0.0, 16.14], [0.0, 0.0, 18.49], [1.92, 1.11, 19.27], [1.92, 1.11, 21.63], [0.0, 2.22, 22.41], [0.0, 2.22, 24.76], [0.0, 0.0, 25.55], [1.92, 3.31, 27.9], [1.92, 1.1, 28.68], [1.91, 1.1, 31.03], [-0.01, 2.21, 31.92], [0.01, 0.01, 7.63], [-0.26, 2.01, 42.93], [1.67, 0.91, 40.21], [1.69, 3.23, 37.2], [1.9, 1.08, 34.18]], "largest_force_eV_per_A": 0.032}, "notes_on_the_results": {"warnings": ["Alone, the slab of Si has states deep in its gap, as a face that isn't fully reconstructed does. Its bare levels, the dipole and the work may therefore be far from a real surface's, and so may the line-up where the crystals hardly bond."]}, "run_times": ["structure search with the learned potential PET-MAD and D3 (21 atoms): 64 s on 16 vCPUs (AMD EPYC).", "r²SCAN+rVV10 potentials and edges of a bulk crystal in our DFT code (2 atoms): 5 s on 16 vCPUs (Intel Xeon).", "HSE06 band edges of a bulk crystal in our DFT code (2 atoms): 6 s on 16 vCPUs (Intel Xeon).", "r²SCAN+rVV10 relaxation of a slab in our DFT code, 2 runs (17 to 21 atoms): 27 to 59 s each on 16 vCPUs (AMD EPYC).", "r²SCAN+rVV10 single point of a slab in our DFT code, 2 runs (17 to 21 atoms): 23 to 26 s each on 16 vCPUs (AMD EPYC, Intel Xeon).", "r²SCAN+rVV10 relaxation of a slab in our DFT code (4 atoms): 51 s on 16 vCPUs (Intel Xeon).", "r²SCAN+rVV10 single point of a slab in our DFT code (4 atoms): 20 s on 16 vCPUs (Intel Xeon)."]}